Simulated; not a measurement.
{"series": "Nb clusters on bare TiC(100)", "what_changes": "the number of atoms", "about": "These values are gathered from the members' own records, and the series may have further members that aren't given here. A pair of members is compared in the methods that have both. The methods disagree on it if two put it in opposite orders, each by more than any stated margin, and it's otherwise too close to tell if one is within that margin. Signs are counted likewise. A percentage is null where the mean size is within the margin. Agreement between methods doesn't show that they're right.", "quantities": [{"quantity": "binding of the last atom, against a lone adatom, in eV", "methods_and_checks": ["Slab DFT in our DFT code, on the lowest flat and heaped clusters that a search with learned potentials and DFT found. Each semilocal method relaxed those, and any hybrid's or VASP's values are single points. A positive binding is a gain. One that breaks or much stretches a bond of the slab counts as reacted, and is used only where no other was found, or where most clusters react. A cluster is heaped if an atom sits on top of others, or stands over 1.2 Å above one and clearly further from the slab, so an upright one counts. Any other is called flat, and can be tilted, puckered or even three-dimensional. Either may be a saddle. This method missed our own marks against measurements. In r²SCAN+rVV10, dimers' binding on metals had a median error of 47% (0.09 eV; always guessing the measured median gives 34%), too strong in 6 of 14, with the right sign in 10 of 11 changes over 0.1 eV. Lone atoms' binding, nearly all on metals, had a median error of 26% (0.53 eV; always guessing the measured median gives 15%), too strong in 21 of 26, with the right sign in 48 of 62 changes over 0.1 eV. Whether the flat cluster of six is the lower gave the observed wetting in 50 of 59 pairs, and wrongly said 'wets' in 9 and 'does not wet' in 0, while guessing that metals alone are wetted gets 50. No nitride, silica or passivated face was among these. The search can miss a form's lowest cluster, and the slab, its mesh or a sheet's cell can be too small. A search of twice the effort from another seed, on 25 random pairs whose surface mostly stays intact, ended over 0.1 eV lower for 8 of 129 structures and as much higher for 1 (by at most 1.2 eV, or 11% of that one's binding against free atoms). It found 6 forms that the first hadn't, and missed 3. With a denser mesh (and a metal one layer thicker) or a wider sheet, the binding per atom of 12 clusters of four against free atoms moved by at most 0.09 eV (2%). Heaped less flat moved by at most 0.11 eV (10% of its mean size), but for one case whose new search missed the lowest heap, by 2.0 eV."], "members": [{"member": "2 atoms", "note": "Its own record lists doubts.", "r²SCAN+rVV10": 0.76, "RPBE": 0.89, "PBEsol": 0.96}, {"member": "3 atoms", "note": "Its own record lists doubts.", "r²SCAN+rVV10": 1.41, "RPBE": 1.48, "PBEsol": 1.61}, {"member": "4 atoms", "note": "Its own record lists doubts.", "r²SCAN+rVV10": 1.87, "RPBE": 1.49, "PBEsol": 1.78}, {"member": "5 atoms", "note": "Its own record lists doubts.", "r²SCAN+rVV10": 0.8, "RPBE": 0.83, "PBEsol": 0.93}, {"member": "6 atoms", "note": "Its own record lists doubts.", "r²SCAN+rVV10": 1.8, "RPBE": 1.64, "PBEsol": 1.87}], "agreement": {"margin": 0.05, "all methods": {"on_each_member's_sign": {"agree": 5, "disagree": 0}, "on_each_pair's_order": {"agree": 7, "disagree": 1, "too_close_to_tell": 2}}, "RPBE against r²SCAN+rVV10": {"on_each_member's_sign": {"agree": 5, "disagree": 0}, "on_each_pair's_order": {"agree": 7, "disagree": 1, "too_close_to_tell": 2}, "mean_difference": -0.062, "mean_absolute_difference_as_percent_of_the_mean_size": 11.6, "mean_absolute_difference_in_changes_between_members_as_percent_of_their_mean_size": 38.8}, "PBEsol against r²SCAN+rVV10": {"on_each_member's_sign": {"agree": 5, "disagree": 0}, "on_each_pair's_order": {"agree": 8, "disagree": 1, "too_close_to_tell": 1}, "mean_difference": 0.102, "mean_absolute_difference_as_percent_of_the_mean_size": 10.4, "mean_absolute_difference_in_changes_between_members_as_percent_of_their_mean_size": 22.0}}}, {"quantity": "energy per atom over the bulk metal, in eV", "methods_and_checks": ["Slab DFT in our DFT code, on the lowest flat and heaped clusters that a search with learned potentials and DFT found. Each semilocal method relaxed those, and any hybrid's or VASP's values are single points. A positive binding is a gain. One that breaks or much stretches a bond of the slab counts as reacted, and is used only where no other was found, or where most clusters react. A cluster is heaped if an atom sits on top of others, or stands over 1.2 Å above one and clearly further from the slab, so an upright one counts. Any other is called flat, and can be tilted, puckered or even three-dimensional. Either may be a saddle. This method missed our own marks against measurements. In r²SCAN+rVV10, dimers' binding on metals had a median error of 47% (0.09 eV; always guessing the measured median gives 34%), too strong in 6 of 14, with the right sign in 10 of 11 changes over 0.1 eV. Lone atoms' binding, nearly all on metals, had a median error of 26% (0.53 eV; always guessing the measured median gives 15%), too strong in 21 of 26, with the right sign in 48 of 62 changes over 0.1 eV. Whether the flat cluster of six is the lower gave the observed wetting in 50 of 59 pairs, and wrongly said 'wets' in 9 and 'does not wet' in 0, while guessing that metals alone are wetted gets 50. No nitride, silica or passivated face was among these. The search can miss a form's lowest cluster, and the slab, its mesh or a sheet's cell can be too small. A search of twice the effort from another seed, on 25 random pairs whose surface mostly stays intact, ended over 0.1 eV lower for 8 of 129 structures and as much higher for 1 (by at most 1.2 eV, or 11% of that one's binding against free atoms). It found 6 forms that the first hadn't, and missed 3. With a denser mesh (and a metal one layer thicker) or a wider sheet, the binding per atom of 12 clusters of four against free atoms moved by at most 0.09 eV (2%). Heaped less flat moved by at most 0.11 eV (10% of its mean size), but for one case whose new search missed the lowest heap, by 2.0 eV."], "members": [{"member": "2 atoms", "note": "Its own record lists doubts.", "r²SCAN+rVV10": 1.84, "RPBE": 1.67, "PBEsol": 1.79}, {"member": "3 atoms", "note": "Its own record lists doubts.", "r²SCAN+rVV10": 1.49, "RPBE": 1.33, "PBEsol": 1.41}, {"member": "4 atoms", "note": "Its own record lists doubts.", "r²SCAN+rVV10": 1.21, "RPBE": 1.15, "PBEsol": 1.19}, {"member": "5 atoms", "note": "Its own record lists doubts.", "r²SCAN+rVV10": 1.25, "RPBE": 1.18, "PBEsol": 1.22}, {"member": "6 atoms", "note": "Its own record lists doubts.", "r²SCAN+rVV10": 1.11, "RPBE": 1.06, "PBEsol": 1.08}], "agreement": {"margin": 0.04, "all methods": {"on_each_member's_sign": {"agree": 5, "disagree": 0}, "on_each_pair's_order": {"agree": 9, "disagree": 0, "too_close_to_tell": 1}}, "RPBE against r²SCAN+rVV10": {"on_each_member's_sign": {"agree": 5, "disagree": 0}, "on_each_pair's_order": {"agree": 9, "disagree": 0, "too_close_to_tell": 1}, "mean_difference": -0.102, "mean_absolute_difference_as_percent_of_the_mean_size": 7.4, "mean_absolute_difference_in_changes_between_members_as_percent_of_their_mean_size": 19.5}, "PBEsol against r²SCAN+rVV10": {"on_each_member's_sign": {"agree": 5, "disagree": 0}, "on_each_pair's_order": {"agree": 9, "disagree": 0, "too_close_to_tell": 1}, "mean_difference": -0.042, "mean_absolute_difference_as_percent_of_the_mean_size": 3.0, "mean_absolute_difference_in_changes_between_members_as_percent_of_their_mean_size": 8.0}}}, {"quantity": "heaped less flat, for the whole cluster (positive if flat is lower), in eV", "methods_and_checks": ["Slab DFT in our DFT code, on the lowest flat and heaped clusters that a search with learned potentials and DFT found. Each semilocal method relaxed those, and any hybrid's or VASP's values are single points. A positive binding is a gain. One that breaks or much stretches a bond of the slab counts as reacted, and is used only where no other was found, or where most clusters react. A cluster is heaped if an atom sits on top of others, or stands over 1.2 Å above one and clearly further from the slab, so an upright one counts. Any other is called flat, and can be tilted, puckered or even three-dimensional. Either may be a saddle. This method missed our own marks against measurements. In r²SCAN+rVV10, dimers' binding on metals had a median error of 47% (0.09 eV; always guessing the measured median gives 34%), too strong in 6 of 14, with the right sign in 10 of 11 changes over 0.1 eV. Lone atoms' binding, nearly all on metals, had a median error of 26% (0.53 eV; always guessing the measured median gives 15%), too strong in 21 of 26, with the right sign in 48 of 62 changes over 0.1 eV. Whether the flat cluster of six is the lower gave the observed wetting in 50 of 59 pairs, and wrongly said 'wets' in 9 and 'does not wet' in 0, while guessing that metals alone are wetted gets 50. No nitride, silica or passivated face was among these. The search can miss a form's lowest cluster, and the slab, its mesh or a sheet's cell can be too small. A search of twice the effort from another seed, on 25 random pairs whose surface mostly stays intact, ended over 0.1 eV lower for 8 of 129 structures and as much higher for 1 (by at most 1.2 eV, or 11% of that one's binding against free atoms). It found 6 forms that the first hadn't, and missed 3. With a denser mesh (and a metal one layer thicker) or a wider sheet, the binding per atom of 12 clusters of four against free atoms moved by at most 0.09 eV (2%). Heaped less flat moved by at most 0.11 eV (10% of its mean size), but for one case whose new search missed the lowest heap, by 2.0 eV."], "members": [{"member": "4 atoms", "note": "Its own record lists doubts.", "r²SCAN+rVV10": 2.81, "PBEsol": 2.87}, {"member": "5 atoms", "note": "Its own record lists doubts.", "r²SCAN+rVV10": 0.55, "RPBE": 0.56, "PBEsol": 0.58}, {"member": "6 atoms", "note": "Its own record lists doubts.", "r²SCAN+rVV10": 1.15, "RPBE": 0.99, "PBEsol": 1.06}], "agreement": {"margin": 0.05, "all methods": {"on_each_member's_sign": {"agree": 3, "disagree": 0}, "on_each_pair's_order": {"agree": 3, "disagree": 0}}, "PBEsol against r²SCAN+rVV10": {"on_each_member's_sign": {"agree": 3, "disagree": 0}, "on_each_pair's_order": {"agree": 3, "disagree": 0}, "mean_difference": 0.0, "mean_absolute_difference_as_percent_of_the_mean_size": 4.0, "mean_absolute_difference_in_changes_between_members_as_percent_of_their_mean_size": 6.6}, "RPBE against r²SCAN+rVV10": {"on_each_member's_sign": {"agree": 2, "disagree": 0}, "on_each_pair's_order": {"agree": 1, "disagree": 0}, "mean_difference": -0.075, "mean_absolute_difference_as_percent_of_the_mean_size": 10.0, "mean_absolute_difference_in_changes_between_members_as_percent_of_their_mean_size": 28.3}}}]}